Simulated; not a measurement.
{"material": "I-42d AgGaTe₂(110) on I4₁/amd HfSiO₄(110)", "family": "junctions of semiconductors and insulators", "design": {"substrate": "HfSiO4", "film": "AgGaTe2", "fit": 1}, "method": "One abrupt interface between two stoichiometric slabs in vacuum, at 0 K, with the film strained to the substrate. Indices are on the axes of each space group's standard setting. Each crystal was relaxed beforehand in r²SCAN+rVV10 in VASP. The learned potential PET-MAD ranked its faces and endings, and with D3 chose the arrangement, and but for magnetic metals and some other magnets set the film's thinning and inner displacements and each slab's far face, which DFT holds as they are. r²SCAN+rVV10 in our DFT code (PAW, 480 eV, dipole correction) relaxed up to 6 Å on each side of the interface, and the same atoms of each slab alone, for up to three pairs of endings. The values are those of the pair with the highest work of separation less the cost of its two cuts, which is the potential's less what the bare slabs gain in DFT. Band edges are those of the unstrained bulk crystals in HSE06, plus any spin–orbit shift from r²SCAN in VASP, lined up by the atoms' potentials in each slab's middle, and followed to the interface along any field there.", "check_against_measurements": {"summary": "The valence offsets were compared with published measurements on 103 pairs, whatever face was measured, and the conduction offsets on 40, many of them derived from measured gaps. They were 0.91 and 0.93 eV off (root mean square). Half of the valence offsets were within 0.38 eV, but 19 missed by over 1 eV, and the worst by 3.9 eV. Sorted afterwards, those with a face that is said to be made neutral by a partly filled plane, or with a warning of a field, did no better than predicting no change, and those with a gap of over 6 eV were about 1.2 eV off. The work and the dipole are unchecked. About a fifth of the library was added after this comparison: most of its magnets, ordered alloys and semimetals, every crystal of over 24 atoms, and those with Pr, Nd or a noble gas.", "properties": {"valence offset": {"bar": "missed, with a mean error in a change of 0.92 eV, against a bar of 0.35 and 1.76 for predicting no change", "least_change_taken_as_resolved": "0.95 eV"}, "conduction offset": {"bar": "missed, with a mean error in a change of 0.70 eV, against a bar of 0.35 and 1.42 for predicting no change", "least_change_taken_as_resolved": "0.95 eV"}}}, "known_limit": "Our DFT code often warns that a k-mesh, which is shifted off Γ, lacks the crystal's symmetry. For 107 bulk crystals with that warning, the HSE06 gaps were within 0.1 eV of VASP's. Its effect on the slabs is untested.", "warnings": ["Nothing tests how far the two crystals would react in time, or whether this interface could be grown. Other faces, endings or oxygen contents can give very different values."], "substrate": {"formula": "HfSiO4", "space_group": "I4_1/amd", "lattice_lengths_A": [6.557, 6.557, 5.963], "face": "(110)", "cells_in_the_ending": 1, "outer_planes_before_relaxing": "O₂, HfSi at 0.9 Å, O₂ at 1.7 Å, O₂ at 2.3 Å", "on_the_relaxed_bare_face": "each element's outermost atom lies at a depth of 0.0 Å for O, 0.8 Å for Si and 1.0 Å for Hf", "hse06_gap_eV": 7.29, "r2scan_rvv10_gap_without_spin_orbit_coupling_eV": 6.06, "spin_orbit_coupling_included": true, "bare_ionisation_energy_eV": 9.47, "bare_electron_affinity_eV": 2.18}, "film": {"formula": "AgGaTe2", "space_group": "I-42d", "lattice_lengths_A": [6.32, 6.32, 12.068], "face": "(110)", "cells_in_the_ending": 1, "outer_planes_before_relaxing": "AgGaTe₂, AgGaTe₂ at 2.3 Å", "on_the_relaxed_bare_face": "each element's outermost atom lies at a depth of 0.0 Å for Te, 1.1 Å for Ga and 1.2 Å for Ag", "note": "The lattice lengths are the unstrained crystal's, and the bare levels the strained film's.", "hse06_gap_eV": 1.06, "r2scan_rvv10_gap_without_spin_orbit_coupling_eV": 0.77, "spin_orbit_coupling_included": true, "bare_ionisation_energy_eV": 5.22, "bare_electron_affinity_eV": 4.16}, "fit": "2 cells of AgGaTe₂(110) on 4 of HfSiO₄(110), with [1-10] along [1-10], in 110.6 Å² and 272 atoms; the film is strained by +3.8% and −1.2% in the plane and −0.6% along its normal", "values": {"valence_offset_eV": 4.3, "conduction_offset_eV": -1.93, "work_of_separation_J_per_m2": 0.39, "shortest_distance_across_A": 2.0, "interface_dipole_eV": 0.05, "alignment": "straddling (type I), with the lower conduction edge in AgGaTe₂ and the higher valence edge in AgGaTe₂"}, "standard_errors": {}, "definitions": {"valence_offset_eV": "The film's valence edge less the substrate's.", "conduction_offset_eV": "The film's conduction edge less the substrate's.", "work_of_separation_J_per_m2": "The energy to part the interface into two relaxed slabs, with the film still strained.", "shortest_distance_across_A": "The shortest distance between an atom of the substrate and one of the film.", "interface_dipole_eV": "How far joining raises the film's levels against the substrate's, from where a common vacuum level puts them."}, "search": ["the learned potential PET-MAD, with D3's dispersion, relaxed 32 placings, and has a work of separation of 0.40 J/m² for this one", "HfSiO₄ ends, before relaxing and in one cell of its face, in O₂, HfSi at 0.9 Å, O₂ at 1.7 Å, O₂ at 2.3 Å", "AgGaTe₂ ends, before relaxing and in one cell of its face, in AgGaTe₂, AgGaTe₂ at 2.3 Å"], "other_endings": [], "bonding": "shortest distance across 2.00 Å (Ga–O, the film's atom first); contacts within 1.17 times their covalent radii and 0.7 Å of both atoms' shortest: Ga–O 1.8 per nm² at 2.00–2.02 Å, Te–Hf 2.7 per nm² at 3.13–3.51 Å", "structure": {"cell_A": [[-7.8, 5.015, 0.0], [-6.45, -10.03, 0.0], [0.0, 0.0, 53.76]], "symbols": "O O Hf Si O O O O Hf Si O O O O Hf Si O O O O Hf Si O O O O Hf Si O O O O Hf Si O O O O Hf Si O O O O Hf Si O O O O Hf Si O O O O Hf Si O O O O Hf Si O O O O Hf Si O O O O Hf Si O O O O Hf Si O O O O Hf Si O O O O Hf Si O O O O Hf Si O O O O Hf Si O O O O Hf Si O O O O Hf Si O O O O Hf Si O O O O Hf Si O O O O Hf Si O O O O Hf Si O O O O Hf Si O O O O Hf Si O O O O Hf Si O O O O Hf Si O O O O Hf Si O O O O Hf Si O O O O Hf Si O O O O Hf Si O O Te Ag Ga Te Te Ag Ga Te Te Ag Ga Te Te Ag Ga Te Te Ag Ga Te Te Ag Ga Te Te Ag Ga Te Te Ag Ga Te Te Ag Ga Te Te Ag Ga Te Te Ag Ga Te Te Ag Ga Te Te Ag Ga Te Te Ag Ga Te Te Ag Ga Te Te Ag Ga Te Te Ag Ga Te Te Ag Ga Te Te Ag Ga Te Te Ag Ga Te", "substrate_atoms": 192, "positions_from_the_learned_potential_A": [[-4.57, -3.94, 6.64], [-9.66, -1.09, 6.63], [-5.98, -5.02, 7.68], [-4.37, -2.51, 7.42], [-5.72, -2.8, 8.38], [-8.54, -2.2, 8.39], [-7.42, -4.59, 9.07], [-6.84, -0.42, 9.08], [-7.13, -2.51, 9.89], [-3.23, -5.01, 9.92], [-8.87, -3.65, 10.78], [-5.38, -1.36, 10.78], [-8.13, -1.36, 11.37], [-6.12, -3.65, 11.37], [-4.37, -2.51, 12.23], [-5.98, -5.02, 12.23], [-9.57, -0.44, 13.09], [-4.68, -4.57, 13.09], [-5.82, -2.07, 13.69], [-8.43, -2.95, 13.69], [-3.22, -5.02, 14.55], [-7.12, -2.51, 14.55], [-7.26, -1.14, 15.41], [-6.99, -3.88, 15.41], [-4.23, -3.88, 16.01], [-10.02, -1.14, 16.01], [-5.98, -5.02, 16.87], [-4.37, -2.51, 16.87], [-5.67, -2.95, 17.73], [-8.58, -2.07, 17.73], [-7.43, -4.57, 18.33], [-6.82, -0.44, 18.33], [-7.12, -2.51, 19.19], [-3.22, -5.02, 19.19], [-8.88, -3.66, 20.06], [-5.38, -1.36, 20.06], [-8.13, -1.38, 20.67], [-6.14, -3.64, 20.69], [-4.38, -2.5, 21.52], [-6.03, -5.0, 21.56], [-9.58, -0.44, 22.33], [-4.67, -4.57, 22.37], [-5.79, -2.14, 23.05], [-8.45, -2.88, 23.08], [-8.87, -5.03, 23.88], [-7.14, -2.42, 23.97], [-7.04, -1.0, 24.75], [-7.17, -3.74, 24.95], [-6.86, 1.08, 6.64], [-4.15, -1.09, 6.63], [-8.27, -0.0, 7.68], [-6.66, 2.51, 7.42], [-8.0, 2.21, 8.38], [-3.03, -2.2, 8.39], [-9.71, 0.43, 9.07], [-1.33, -0.42, 9.08], [-1.61, -2.51, 9.89], [-5.51, 0.0, 9.92], [-3.36, -3.65, 10.78], [-7.66, 3.65, 10.78], [-2.62, -1.36, 11.37], [-8.4, 1.36, 11.37], [-6.66, 2.51, 12.23], [-8.27, -0.0, 12.23], [-4.06, -0.44, 13.09], [-6.96, 0.44, 13.09], [-8.11, 2.95, 13.69], [-2.92, -2.95, 13.69], [-5.51, -0.0, 14.55], [-1.61, -2.51, 14.55], [-1.75, -1.14, 15.41], [-9.27, 1.14, 15.41], [-6.52, 1.14, 16.01], [-4.51, -1.14, 16.01], [-8.27, -0.0, 16.87], [-6.66, 2.51, 16.87], [-7.96, 2.07, 17.73], [-3.06, -2.07, 17.73], [-9.72, 0.44, 18.33], [-1.3, -0.44, 18.33], [-1.61, -2.51, 19.19], [-5.51, -0.0, 19.19], [-3.36, -3.65, 20.07], [-7.66, 3.66, 20.07], [-2.62, -1.35, 20.66], [-8.39, 1.35, 20.65], [-6.65, 2.48, 21.5], [-8.25, -0.01, 21.5], [-4.09, -0.42, 22.36], [-6.95, 0.42, 22.36], [-8.09, 2.86, 22.97], [-2.93, -2.81, 23.02], [-11.02, -0.01, 23.71], [-9.37, 2.44, 23.92], [-1.25, -1.2, 24.88], [-9.54, 1.02, 24.69], [-7.79, -8.95, 6.64], [-6.44, 3.93, 6.63], [-2.76, -0.0, 7.68], [-7.59, -7.52, 7.42], [-8.94, -7.82, 8.38], [-5.32, 2.81, 8.39], [-4.19, 0.43, 9.07], [-10.06, -5.44, 9.08], [-10.35, -7.52, 9.89], [-6.45, -10.03, 9.92], [-5.64, 1.36, 10.78], [-8.6, -6.38, 10.78], [-11.36, -6.38, 11.37], [-2.89, 1.36, 11.37], [-7.59, -7.52, 12.23], [-2.76, -0.0, 12.23], [-12.8, -5.46, 13.09], [-1.45, 0.44, 13.09], [-9.05, -7.08, 13.69], [-5.2, 2.07, 13.69], [-0.0, -0.0, 14.55], [-10.35, -7.52, 14.55], [-10.49, -6.15, 15.41], [-3.76, 1.14, 15.41], [-7.45, -8.89, 16.01], [-6.8, 3.88, 16.01], [-2.76, 0.0, 16.87], [-7.59, -7.52, 16.87], [-8.9, -7.96, 17.73], [-5.35, 2.95, 17.73], [-4.21, 0.44, 18.33], [-10.04, -5.46, 18.33], [-3.9, 2.51, 19.19], [-0.0, -0.0, 19.19], [-5.64, 1.36, 20.06], [-8.61, -6.36, 20.08], [-11.35, -6.4, 20.66], [-2.89, 1.38, 20.68], [-7.61, -7.49, 21.53], [-2.77, 0.01, 21.52], [-12.77, -5.45, 22.36], [-1.48, 0.43, 22.43], [-9.02, -7.17, 23.08], [-5.25, 2.11, 23.02], [-5.51, -0.02, 23.79], [-3.94, 2.48, 23.96], [-10.39, -6.14, 24.74], [-4.03, 1.08, 24.79], [-10.08, -3.94, 6.64], [-7.37, -6.1, 6.63], [-11.49, -5.02, 7.68], [-9.88, -2.51, 7.42], [-11.23, -2.8, 8.38], [-6.26, -7.22, 8.39], [-12.93, -4.59, 9.07], [-4.55, -5.44, 9.08], [-4.84, -7.52, 9.89], [-8.74, -5.01, 9.92], [-6.58, -8.67, 10.78], [-10.89, -1.36, 10.78], [-5.84, -6.38, 11.37], [-11.63, -3.65, 11.37], [-9.88, -2.51, 12.23], [-11.49, -5.02, 12.23], [-7.28, -5.46, 13.09], [-10.19, -4.57, 13.09], [-11.33, -2.07, 13.69], [-6.14, -7.96, 13.69], [-8.74, -5.02, 14.55], [-4.84, -7.52, 14.55], [-4.98, -6.15, 15.41], [-12.5, -3.88, 15.41], [-9.74, -3.88, 16.01], [-7.73, -6.15, 16.01], [-11.49, -5.02, 16.87], [-9.88, -2.51, 16.87], [-11.18, -2.95, 17.73], [-6.29, -7.08, 17.73], [-12.95, -4.57, 18.33], [-4.53, -5.46, 18.33], [-12.64, -2.51, 19.19], [-8.74, -5.02, 19.19], [-6.59, -8.67, 20.08], [-10.89, -1.36, 20.07], [-5.88, -6.36, 20.69], [-11.61, -3.66, 20.66], [-9.86, -2.52, 21.52], [-11.46, -5.02, 21.49], [-7.31, -5.41, 22.48], [-10.16, -4.61, 22.37], [-11.31, -2.19, 23.01], [-6.16, -7.87, 23.0], [-14.19, -4.98, 23.68], [-4.84, -7.52, 23.96], [-4.66, -6.09, 24.75], [-12.86, -3.91, 24.79], [-10.99, -0.19, 47.13], [-11.67, -5.64, 45.97], [-8.73, -0.3, 46.04], [-0.22, 0.03, 46.55], [-7.54, 1.39, 44.46], [-4.63, 1.5, 44.58], [-0.93, -1.24, 44.37], [-3.58, -1.18, 44.29], [-6.46, -9.99, 42.24], [-8.4, 0.04, 42.17], [-11.6, -4.95, 42.16], [-3.4, -4.87, 42.09], [-3.73, -1.11, 40.01], [-0.93, -1.22, 39.94], [-4.81, 1.32, 39.94], [-7.48, 1.29, 39.87], [-3.24, -4.98, 37.79], [-11.62, -4.98, 37.72], [-8.38, 0.07, 37.72], [-6.62, -9.88, 37.65], [-7.63, 1.4, 35.57], [-4.83, 1.29, 35.5], [-0.91, -1.19, 35.5], [-3.58, -1.22, 35.43], [-6.46, -9.99, 33.35], [-8.4, 0.04, 33.28], [-11.6, -4.95, 33.28], [-3.4, -4.87, 33.2], [-3.59, -0.96, 31.28], [-0.75, -1.15, 30.92], [-4.86, 1.38, 31.04], [-7.49, 1.28, 31.03], [-10.95, 0.07, 28.98], [-4.35, -2.35, 29.1], [-8.29, 0.03, 28.82], [-0.32, 0.13, 28.49], [-7.37, 1.59, 26.98], [-4.5, 0.57, 27.22], [-1.51, -1.59, 26.82], [-4.03, -1.99, 26.41], [-3.87, 2.32, 47.13], [-4.55, -3.13, 45.97], [-8.05, -7.82, 46.04], [-7.35, -2.48, 46.55], [-6.86, -6.13, 44.46], [-3.95, -6.02, 44.58], [-8.06, -3.75, 44.37], [-10.71, -3.69, 44.29], [-7.14, -2.47, 42.24], [-7.72, -7.49, 42.17], [-4.48, -2.44, 42.16], [-10.52, -7.38, 42.09], [-10.86, -3.62, 40.01], [-8.06, -3.73, 39.94], [-4.14, -6.2, 39.94], [-6.8, -6.23, 39.87], [-10.36, -7.48, 37.79], [-4.5, -2.47, 37.72], [-7.7, -7.46, 37.72], [-7.3, -2.36, 37.65], [-6.96, -6.12, 35.57], [-4.16, -6.24, 35.5], [-8.04, -3.69, 35.5], [-10.7, -3.72, 35.43], [-7.14, -2.47, 33.35], [-7.72, -7.49, 33.28], [-4.48, -2.44, 33.28], [-10.52, -7.38, 33.2], [-10.97, -3.72, 31.0], [-8.18, -3.78, 31.09], [-4.11, -6.25, 31.05], [-6.8, -6.25, 30.98], [-10.49, -7.37, 28.89], [-11.73, -4.63, 28.27], [-7.86, -7.52, 28.9], [-7.14, -2.35, 28.94], [-7.1, -6.28, 26.76], [-4.34, -6.65, 27.2], [-7.74, -3.75, 26.84], [-10.18, -3.44, 26.25]], "relaxed_positions_A": [[-4.57, -3.94, 6.64], [-9.66, -1.09, 6.63], [-5.98, -5.02, 7.68], [-4.37, -2.51, 7.42], [-5.72, -2.8, 8.38], [-8.54, -2.2, 8.39], [-7.42, -4.59, 9.07], [-6.84, -0.42, 9.08], [-7.13, -2.51, 9.89], [-3.23, -5.01, 9.92], [-8.87, -3.65, 10.78], [-5.38, -1.36, 10.78], [-8.13, -1.36, 11.37], [-6.12, -3.65, 11.37], [-4.37, -2.51, 12.23], [-5.98, -5.02, 12.23], [-9.57, -0.44, 13.09], [-4.68, -4.57, 13.09], [-5.82, -2.07, 13.69], [-8.43, -2.95, 13.69], [-3.22, -5.02, 14.55], [-7.12, -2.51, 14.55], [-7.26, -1.14, 15.41], [-6.99, -3.88, 15.41], [-4.23, -3.88, 16.01], [-10.02, -1.14, 16.01], [-5.98, -5.02, 16.87], [-4.37, -2.51, 16.87], [-5.67, -2.95, 17.73], [-8.58, -2.07, 17.73], [-7.43, -4.57, 18.33], [-6.82, -0.44, 18.33], [-7.12, -2.51, 19.19], [-3.22, -5.02, 19.19], [-8.88, -3.65, 20.05], [-5.37, -1.37, 20.05], [-8.12, -1.38, 20.65], [-6.15, -3.64, 20.67], [-4.38, -2.5, 21.52], [-6.02, -5.0, 21.54], [-9.59, -0.45, 22.32], [-4.66, -4.56, 22.34], [-5.79, -2.15, 23.03], [-8.44, -2.88, 23.04], [-8.86, -5.03, 23.88], [-7.14, -2.43, 23.95], [-7.05, -1.01, 24.72], [-7.18, -3.77, 24.91], [-6.86, 1.08, 6.64], [-4.15, -1.09, 6.63], [-8.27, -0.0, 7.68], [-6.66, 2.51, 7.42], [-8.0, 2.21, 8.38], [-3.03, -2.2, 8.39], [-9.71, 0.43, 9.07], [-1.33, -0.42, 9.08], [-1.61, -2.51, 9.89], [-5.51, 0.0, 9.92], [-3.36, -3.65, 10.78], [-7.66, 3.65, 10.78], [-2.62, -1.36, 11.37], [-8.4, 1.36, 11.37], [-6.66, 2.51, 12.23], [-8.27, 0.0, 12.23], [-4.06, -0.44, 13.09], [-6.96, 0.44, 13.09], [-8.11, 2.95, 13.69], [-2.92, -2.95, 13.69], [-5.51, 0.0, 14.55], [-1.61, -2.51, 14.55], [-1.75, -1.14, 15.41], [-9.27, 1.14, 15.41], [-6.52, 1.14, 16.01], [-4.51, -1.14, 16.01], [-8.27, 0.0, 16.87], [-6.66, 2.51, 16.87], [-7.96, 2.07, 17.73], [-3.06, -2.07, 17.73], [-9.72, 0.44, 18.33], [-1.3, -0.44, 18.33], [-1.61, -2.51, 19.19], [-5.51, 0.0, 19.19], [-3.36, -3.65, 20.05], [-7.65, 3.65, 20.05], [-2.61, -1.35, 20.64], [-8.4, 1.35, 20.64], [-6.65, 2.48, 21.5], [-8.25, -0.01, 21.5], [-4.09, -0.43, 22.35], [-6.94, 0.42, 22.35], [-8.09, 2.87, 22.97], [-2.92, -2.81, 22.99], [-11.02, -0.01, 23.71], [-9.37, 2.45, 23.92], [-1.28, -1.17, 24.85], [-9.54, 1.02, 24.67], [-7.79, -8.95, 6.64], [-6.44, 3.93, 6.63], [-2.76, -0.0, 7.68], [-7.59, -7.52, 7.42], [-8.94, -7.82, 8.38], [-5.32, 2.81, 8.39], [-4.19, 0.43, 9.07], [-10.06, -5.44, 9.08], [-10.35, -7.52, 9.89], [-6.45, -10.03, 9.92], [-5.64, 1.36, 10.78], [-8.6, -6.38, 10.78], [-11.36, -6.38, 11.37], [-2.89, 1.36, 11.37], [-7.59, -7.52, 12.23], [-2.76, 0.0, 12.23], [-12.8, -5.46, 13.09], [-1.45, 0.44, 13.09], [-9.05, -7.08, 13.69], [-5.2, 2.07, 13.69], [0.0, 0.0, 14.55], [-10.35, -7.52, 14.55], [-10.49, -6.15, 15.41], [-3.76, 1.14, 15.41], [-7.45, -8.89, 16.01], [-6.8, 3.88, 16.01], [-2.76, 0.0, 16.87], [-7.59, -7.52, 16.87], [-8.9, -7.96, 17.73], [-5.35, 2.95, 17.73], [-4.21, 0.44, 18.33], [-10.04, -5.46, 18.33], [-3.9, 2.51, 19.19], [0.0, 0.0, 19.19], [-5.65, 1.37, 20.04], [-8.6, -6.37, 20.06], [-11.34, -6.39, 20.65], [-2.9, 1.38, 20.66], [-7.61, -7.49, 21.54], [-2.77, 0.01, 21.51], [-12.78, -5.46, 22.34], [-1.47, 0.44, 22.39], [-9.02, -7.17, 23.06], [-5.25, 2.12, 23.01], [-5.5, -0.02, 23.81], [-3.93, 2.49, 23.95], [-10.39, -6.12, 24.71], [-4.0, 1.09, 24.77], [-10.08, -3.94, 6.64], [-7.37, -6.1, 6.63], [-11.49, -5.02, 7.68], [-9.88, -2.51, 7.42], [-11.23, -2.8, 8.38], [-6.26, -7.22, 8.39], [-12.93, -4.59, 9.07], [-4.55, -5.44, 9.08], [-4.84, -7.52, 9.89], [-8.74, -5.01, 9.92], [-6.58, -8.67, 10.78], [-10.89, -1.36, 10.78], [-5.84, -6.38, 11.37], [-11.63, -3.65, 11.37], [-9.88, -2.51, 12.23], [-11.49, -5.02, 12.23], [-7.28, -5.46, 13.09], [-10.19, -4.57, 13.09], [-11.33, -2.07, 13.69], [-6.14, -7.96, 13.69], [-8.74, -5.02, 14.55], [-4.84, -7.52, 14.55], [-4.98, -6.15, 15.41], [-12.5, -3.88, 15.41], [-9.74, -3.88, 16.01], [-7.73, -6.15, 16.01], [-11.49, -5.02, 16.87], [-9.88, -2.51, 16.87], [-11.18, -2.95, 17.73], [-6.29, -7.08, 17.73], [-12.95, -4.57, 18.33], [-4.53, -5.46, 18.33], [-12.64, -2.51, 19.19], [-8.74, -5.02, 19.19], [-6.59, -8.67, 20.07], [-10.89, -1.37, 20.05], [-5.87, -6.36, 20.67], [-11.62, -3.67, 20.64], [-9.86, -2.52, 21.52], [-11.46, -5.02, 21.49], [-7.3, -5.42, 22.45], [-10.16, -4.6, 22.36], [-11.31, -2.18, 22.98], [-6.16, -7.87, 22.98], [-14.19, -4.98, 23.68], [-4.84, -7.51, 23.93], [-4.69, -6.07, 24.7], [-12.85, -3.91, 24.75], [-11.02, -0.2, 47.08], [-11.7, -5.65, 45.92], [-8.75, -0.31, 45.98], [-0.25, 0.02, 46.49], [-7.56, 1.38, 44.4], [-4.66, 1.49, 44.53], [-0.96, -1.25, 44.31], [-3.61, -1.19, 44.23], [-6.49, -10.0, 42.18], [-8.42, 0.02, 42.11], [-11.63, -4.96, 42.11], [-3.43, -4.88, 42.03], [-3.76, -1.12, 39.96], [-0.96, -1.23, 39.88], [-4.84, 1.31, 39.89], [-7.5, 1.28, 39.81], [-3.27, -4.99, 37.74], [-11.65, -4.99, 37.67], [-8.41, 0.06, 37.66], [-6.65, -9.9, 37.59], [-7.66, 1.39, 35.52], [-4.86, 1.28, 35.44], [-0.94, -1.2, 35.44], [-3.6, -1.23, 35.37], [-6.49, -10.0, 33.29], [-8.42, 0.02, 33.22], [-11.63, -4.96, 33.22], [-3.43, -4.88, 33.15], [-3.6, -0.97, 31.21], [-0.75, -1.19, 30.88], [-4.89, 1.36, 31.0], [-7.52, 1.24, 30.96], [-10.96, 0.03, 28.92], [-4.36, -2.43, 29.07], [-8.27, 0.01, 28.73], [-0.29, 0.12, 28.46], [-7.35, 1.65, 26.94], [-4.52, 0.57, 27.27], [-1.53, -1.57, 26.81], [-4.07, -1.93, 26.35], [-3.9, 2.3, 47.08], [-4.57, -3.14, 45.92], [-8.08, -7.83, 45.98], [-7.37, -2.49, 46.49], [-6.89, -6.14, 44.4], [-3.98, -6.04, 44.53], [-8.08, -3.76, 44.31], [-10.73, -3.7, 44.23], [-7.17, -2.48, 42.18], [-7.75, -7.5, 42.11], [-4.51, -2.45, 42.11], [-10.55, -7.39, 42.03], [-10.89, -3.63, 39.96], [-8.08, -3.74, 39.88], [-4.17, -6.21, 39.89], [-6.83, -6.24, 39.81], [-10.39, -7.5, 37.74], [-4.52, -2.48, 37.67], [-7.73, -7.47, 37.66], [-7.33, -2.37, 37.59], [-6.99, -6.14, 35.52], [-4.18, -6.25, 35.44], [-8.07, -3.71, 35.44], [-10.73, -3.74, 35.37], [-7.17, -2.48, 33.29], [-7.75, -7.5, 33.22], [-4.51, -2.45, 33.22], [-10.55, -7.39, 33.15], [-11.02, -3.73, 30.94], [-8.25, -3.8, 31.07], [-4.14, -6.25, 31.01], [-6.81, -6.24, 30.91], [-10.49, -7.36, 28.87], [-11.65, -4.58, 28.18], [-7.87, -7.55, 28.88], [-7.15, -2.39, 28.92], [-7.18, -6.36, 26.66], [-4.47, -6.69, 27.24], [-7.75, -3.81, 26.83], [-10.16, -3.33, 26.17]], "largest_force_eV_per_A": 0.052}, "run_times": ["structure search with the learned potential PET-MAD and D3 (272 atoms): 715 s on 16 vCPUs (Intel Xeon).", "r²SCAN+rVV10 potentials and edges of a bulk crystal in our DFT code, 2 runs (8 to 12 atoms): 7 to 8 s each on 16 vCPUs (AMD EPYC).", "HSE06 band edges of a bulk crystal in our DFT code, 2 runs (8 to 12 atoms): 13 to 29 s each on 16 vCPUs (AMD EPYC, Intel Xeon).", "r²SCAN+rVV10 relaxation of a slab in our DFT code, 3 runs (80 to 272 atoms): 179 to 2,929 s each on 16 vCPUs (Intel Xeon).", "r²SCAN+rVV10 single point of a slab in our DFT code, 3 runs (80 to 272 atoms): 50 to 612 s each on 16 vCPUs (Intel Xeon)."]}